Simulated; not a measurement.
{"property": "binding of a point defect to a dislocation", "host": "Cu", "host_structure": "fcc", "dislocation": "1/2⟨110⟩ edge dislocation", "burgers_vector": "1/2⟨110⟩, 2.52 Å long", "line": "⟨112⟩", "glide_plane": "{111}", "defect": "Hf in place of Cu", "series": ["Substitutes for Cu, and its vacancy, at the 1/2⟨110⟩ edge dislocation in Cu, by defect", "Hf in place of Cu at the dislocations of Cu, by dislocation", "Substitutional Hf at the 1/2⟨110⟩ edge dislocation in fcc elements, by host"], "definition": "The defect's energy in the perfect crystal less that at its best place found at the core, each over the same cell without it, so that a positive value means attraction. The defect is defined by the atoms added and removed, and may take any shape.", "cell": "A periodic cell of 744 atoms, 8.7 Å long along the line, has two straight dislocations of opposite sign. Each lies 22 Å from the nearest other, and the cell was strained to cancel its mean normal stresses across the line, which leaves shear stresses of up to 0.7 GPa. Like dislocations repeat every 39 Å on a glide plane, which makes a split or spread core narrower than a lone one. One dislocation takes the defect.", "method": "Plane-wave PAW DFT in our DFT code, at 0 K, with no vibrations or spin–orbit coupling. Every run has a cutoff of 330 eV (the middle of its fade, and below the program's default for many elements), with our DFT code's larger frozen core for Cu, and Gaussian smearing of 0.25 eV. PBEsol relaxed the structures, at its own lattice. The values in r²SCAN and RPBE are single points on those, scaled to each one's own volume. Each supercell's energy follows our DFT code's search for lower electronic states, magnetic ones included. The reference is a perfect supercell of 288 atoms with the same length along the line. Forces are under 0.02 eV/Å, with the atoms over 10 Å across the line from the defect held, on a 1×1×2 k-mesh that is shifted by a quarter step. Half-shifted meshes of 2×2×7 and 3×3×7 in the two cells, run from the same moments with no new search, change PBEsol's binding by +0.02 eV, which is added to each method's value. They also decide between places within 0.08 eV.", "search": "At the core the learned potential PET-MAD made 47 relaxations, from unlike sites and from random leaps. DFT relaxed 5 structures: the lowest of those and some sites picked for their strain or bonding. The perfect crystal was searched likewise, with 1 in DFT.", "known_errors": "This kind of calculation narrowly missed its check against measurements. r²SCAN gave 9 of 13 bindings within a factor of 1.5 (median error 18%), while H in Al, N in Fe, O in Ta and Ag in Al were 36 to 70% too weak. Differences between like cases had 13 of 16 signs right, but a median error of 53%, where 50% was allowed. That covers only the hosts Al, Fe, Ni, Cu, Ag, Ta and W. In a test with embedded-atom potentials, this cell bound a vacancy 16% more strongly in Al and 26% more strongly in Cu than a cell over twice as wide. In 5 DFT repeats, a line at least half as long again changed the binding by 0.015 eV (3%) on average. In 11 random cases, a search twice as wide and from another seed changed none by over 0.03 eV (3%). On nine bindings in Al, Cu, Mo and W, eight of them in smaller cells, r²SCAN in VASP differed by 0.012 eV (2%) on average, and by at most 0.035 eV (9%). On 27 in Al, Nb and Ta it differed by 0.029 eV (4%) on average, and most for Fe, whose moments differed too: by 0.12 eV (14%) in Ta, and by 0.23 eV in Nb, where our DFT code found no binding. In 58 tests of r²SCAN, PBEsol and RPBE on small cells, these settings gave forces within 0.5% of those at 600 eV with the default cores.", "binding_energy_eV": {"PBEsol": 0.53, "r²SCAN": 0.53, "RPBE": 0.42}, "agreement": "All find attraction. They span 0.11 eV, or 22% of their mean size.", "by_place": {"about": "PBEsol's binding at each unlike place that it relaxed, on the relaxations' mesh, plus the finer meshes' change of the best place's binding. So the other rows can be 0.1 eV off.", "columns": ["x from the core's middle (Å)", "y", "the clean site's volume (% over the crystal's)", "nearest atoms", "binding (eV)"], "rows": [[4.1, 1.3, 5.9, "13 Cu at 2.57–2.95 Å", 0.53], [2.8, 1.3, 5.2, "13 Cu at 2.57–3.04 Å", 0.51], [15.9, -0.4, 0.0, "12 Cu at 2.60–2.62 Å", 0.01, "between the dislocations"], [-4.9, -2.8, -2.6, "12 Cu at 2.54–2.64 Å", -0.27], [4.8, -0.7, -2.5, "13 Cu at 2.51–3.05 Å", -0.28]]}, "structures_in_PBEsol": {"about": "Of the main states. Atoms are given in Å from the guest, with z along the line, and at the core y normal to {111}. The crystal's nearest neighbours are 2.52 Å apart. A Löwdin charge depends on its basis, and suits only a comparison of the two places.", "clean_core": {"atoms_unlike_the_crystal's_by_common_neighbour_analysis_in_4.36_ang_of_line": {"bcc": 2, "hcp": 10, "other": 8}}, "at_the_core": {"ang_from_the_core's_middle": 4.3, "side": "away from the extra half-plane (stretched)", "clean_site's_Voronoi_volume_percent_over_the_crystal's": 5.9, "nearest_atoms": "13 Cu at 2.57–2.95 Å", "ang_off_its_site": 0.02, "host_atoms_that_moved_over_0.3_bonds": 0, "Lowdin_charge_e": -0.6, "moment_added_to_the_cell_muB": 0.0, "atoms": ["Hf 0.00 0.00 0.00", "Cu -0.50 -2.22 -1.19", "Cu 0.75 -2.20 1.16", "Cu 1.37 2.14 0.59", "Cu 1.48 0.02 2.17", "Cu -1.46 2.09 0.63", "Cu -1.38 -0.01 -2.25", "Cu -0.04 2.08 -1.65", "Cu -1.48 0.01 2.29", "Cu 1.43 0.06 -2.32", "Cu -2.78 0.02 0.06", "Cu 2.78 0.11 -0.11", "Cu -1.66 -2.09 0.97", "Cu 1.89 -2.03 -1.00", "Cu -0.03 1.99 2.71", "Cu -2.70 2.00 -1.57", "Cu 2.61 2.12 -1.63", "Cu -2.87 -2.05 -1.26"]}, "in_the_perfect_crystal": {"nearest_atoms": "12 Cu at 2.60–2.62 Å", "ang_off_its_site": 0.0, "host_atoms_that_moved_over_0.3_bonds": 0, "Lowdin_charge_e": -0.68, "moment_added_to_the_cell_muB": 0.0, "atoms": ["Hf 0.00 0.00 0.00", "Cu 1.31 0.00 -2.25", "Cu -1.31 0.00 2.25", "Cu 1.31 0.00 2.25", "Cu -1.31 0.00 -2.25", "Cu -1.31 2.14 0.74", "Cu -2.61 0.00 0.00", "Cu 2.61 0.00 0.00", "Cu 1.31 -2.14 -0.75", "Cu 0.00 2.13 -1.51", "Cu 0.00 -2.13 1.51", "Cu 1.31 2.14 0.74", "Cu -1.31 -2.14 -0.74", "Cu 0.00 -2.06 -2.88", "Cu 0.00 2.06 2.88", "Cu -2.52 -2.05 1.45", "Cu 2.51 2.05 -1.45", "Cu 2.52 -2.05 1.45", "Cu -2.52 2.05 -1.45"]}}, "run_times": ["PBEsol relaxation of the host alone in the dipole's cell, with a search for lower electronic states, in our DFT code (744 atoms): 177 s on one H200.", "a search of a defect's sites and shapes, with the learned potential PET-MAD, 2 runs (288 to 744 atoms): 141 to 331 s each on 16 vCPUs (AMD EPYC).", "PBEsol relaxation of the defect in the dipole's cell, with a search for lower electronic states, in our DFT code (744 atoms): 172 s on one H200.", "PBEsol relaxation of the defect in the dipole's cell, with a search for lower electronic states, in our DFT code, 4 runs (744 atoms): 179 to 184 s each on one H100.", "PBEsol single point of the host alone in the dipole's cell, on a finer mesh, in our DFT code (744 atoms): 81 s on one H200.", "PBEsol single point of the defect in the dipole's cell, on a finer mesh, in our DFT code, 2 runs (744 atoms): 126 s each on one H100.", "r²SCAN single point of the defect in the dipole's cell, with a search for lower electronic states, in our DFT code (744 atoms): 288 s on one H100.", "r²SCAN single point of the host alone in the dipole's cell, with a search for lower electronic states, in our DFT code (744 atoms): 252 s on one H200.", "RPBE single point of the defect in the dipole's cell, with a search for lower electronic states, in our DFT code (744 atoms): 166 s on one H200.", "RPBE single point of the host alone in the dipole's cell, with a search for lower electronic states, in our DFT code (744 atoms): 149 s on one H200.", "PBEsol relaxation of the host alone in the perfect supercell, with a search for lower electronic states, in our DFT code (288 atoms): 675 s on 16 vCPUs (AMD EPYC).", "PBEsol relaxation of the defect in the perfect supercell, with a search for lower electronic states, in our DFT code (288 atoms): 1,172 s on 16 vCPUs (AMD EPYC).", "PBEsol single point of the host alone in the perfect supercell, on a finer mesh, in our DFT code (288 atoms): 26 s on one H200.", "PBEsol single point of the defect in the perfect supercell, on a finer mesh, in our DFT code (288 atoms): 33 s on one H100.", "r²SCAN single point of the defect in the perfect supercell, with a search for lower electronic states, in our DFT code (288 atoms): 2,162 s on 16 vCPUs (AMD EPYC).", "r²SCAN single point of the host alone in the perfect supercell, with a search for lower electronic states, in our DFT code (288 atoms): 1,146 s on 16 vCPUs (AMD EPYC).", "RPBE single point of the defect in the perfect supercell, with a search for lower electronic states, in our DFT code (288 atoms): 1,002 s on 16 vCPUs (AMD EPYC).", "RPBE single point of the host alone in the perfect supercell, with a search for lower electronic states, in our DFT code (288 atoms): 707 s on 16 vCPUs (AMD EPYC)."]}